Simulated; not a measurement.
{"series": "Whole layers on Ag(111)", "what_changes": "the metal", "about": "These values are gathered from the members' own records, and the series may have further members that aren't given here. A pair of members is compared in the methods that have both. The methods disagree on it if two put it in opposite orders, each by more than any stated margin, and it's otherwise too close to tell if one is within that margin. Signs are counted likewise. A percentage is null where the mean size is within the margin. Agreement between methods doesn't show that they're right.", "quantities": [{"quantity": "layer 1's energy per atom over the bulk metal, in eV", "methods_and_checks": ["Slab DFT in our DFT code, on pseudomorphic layers in the face's smallest cell, whose stacking r²SCAN+rVV10 chose and each method relaxed (VASP's values are single points). A negative first layer wets. This method missed our own mark against measurements. In r²SCAN+rVV10 the first layer's sign gave the observed growth in 29 of 35 pairs, and wrongly said 'wets' in 1 and 'does not wet' in 5, while guessing that metals alone are wetted gets 29. Most of the latter misses are cobalt's. Real growth needn't be in equilibrium, and no nitride or carbide was among those pairs. On twelve of their own faces, metals' layers, which should be zero, were within 0.04 eV of it (about 1% of their cohesive energies). The smallest cell can hold a layer that isn't stable. "], "members": [{"member": "Al", "r²SCAN+rVV10": -0.08, "PBEsol": -0.13, "rev-vdW-DF2": -0.09, "RPBE": 0.07}, {"member": "Au", "r²SCAN+rVV10": -0.15, "PBEsol": -0.15, "rev-vdW-DF2": -0.13, "RPBE": -0.13}, {"member": "Co", "r²SCAN+rVV10": 1.21, "PBEsol": 1.58, "rev-vdW-DF2": 1.52, "RPBE": 1.48}, {"member": "Cu", "r²SCAN+rVV10": 0.58, "PBEsol": 0.54, "rev-vdW-DF2": 0.49, "RPBE": 0.51}, {"member": "Fe", "r²SCAN+rVV10": 1.26, "PBEsol": 1.44, "rev-vdW-DF2": 1.39, "RPBE": 1.35}, {"member": "Ir", "r²SCAN+rVV10": 1.42, "PBEsol": 1.42, "rev-vdW-DF2": 1.43, "RPBE": 1.54}, {"member": "Nb", "note": "Its own record lists doubts.", "r²SCAN+rVV10": 1.17, "PBEsol": 1.12, "rev-vdW-DF2": 1.17, "RPBE": 1.28}, {"member": "Ni", "note": "Its own record lists doubts.", "r²SCAN+rVV10": 1.16, "PBEsol": 1.17, "rev-vdW-DF2": 1.11, "RPBE": 1.12}, {"member": "Os", "r²SCAN+rVV10": 2.39, "PBEsol": 2.28, "rev-vdW-DF2": 2.31, "RPBE": 2.52}, {"member": "Pd", "note": "Its own record lists doubts.", "r²SCAN+rVV10": 0.18, "PBEsol": 0.2, "rev-vdW-DF2": 0.2, "RPBE": 0.18}, {"member": "Pt", "note": "Its own record lists doubts.", "r²SCAN+rVV10": 0.26, "PBEsol": 0.28, "rev-vdW-DF2": 0.29, "RPBE": 0.34}, {"member": "Re", "r²SCAN+rVV10": 2.31, "PBEsol": 2.16, "rev-vdW-DF2": 2.23, "RPBE": 2.48}, {"member": "Rh", "r²SCAN+rVV10": 1.05, "PBEsol": 1.1, "rev-vdW-DF2": 1.09, "RPBE": 1.1}, {"member": "Ru", "r²SCAN+rVV10": 1.76, "PBEsol": 1.91, "rev-vdW-DF2": 1.89, "RPBE": 1.9}, {"member": "Ti", "r²SCAN+rVV10": 0.73, "PBEsol": 0.69, "rev-vdW-DF2": 0.72, "RPBE": 0.82}, {"member": "W", "r²SCAN+rVV10": 2.26, "PBEsol": 2.03, "rev-vdW-DF2": 2.1, "RPBE": 2.33}, {"member": "Zn", "r²SCAN+rVV10": 0.02, "PBEsol": -0.01, "rev-vdW-DF2": -0.04, "RPBE": 0.03}], "agreement": {"margin": 0.04, "PBEsol against r²SCAN+rVV10": {"on_each_member's_sign": {"agree": 16, "disagree": 0, "too_close_to_tell": 1}, "on_each_pair's_order": {"agree": 129, "disagree": 2, "too_close_to_tell": 5}, "mean_difference": 0.00588, "mean_absolute_difference_as_percent_of_the_mean_size": 8.3, "mean_absolute_difference_in_changes_between_members_as_percent_of_their_mean_size": 14.8}, "rev-vdW-DF2 against r²SCAN+rVV10": {"on_each_member's_sign": {"agree": 16, "disagree": 0, "too_close_to_tell": 1}, "on_each_pair's_order": {"agree": 129, "disagree": 2, "too_close_to_tell": 5}, "mean_difference": 0.00882, "mean_absolute_difference_as_percent_of_the_mean_size": 6.8, "mean_absolute_difference_in_changes_between_members_as_percent_of_their_mean_size": 11.8}, "RPBE against r²SCAN+rVV10": {"on_each_member's_sign": {"agree": 15, "disagree": 1, "too_close_to_tell": 1}, "on_each_pair's_order": {"agree": 130, "disagree": 1, "too_close_to_tell": 5}, "mean_difference": 0.0818, "mean_absolute_difference_as_percent_of_the_mean_size": 8.9, "mean_absolute_difference_in_changes_between_members_as_percent_of_their_mean_size": 9.8}}}, {"quantity": "layer 2's energy per atom over the bulk metal, in eV", "methods_and_checks": ["Slab DFT in our DFT code, on pseudomorphic layers in the face's smallest cell, whose stacking r²SCAN+rVV10 chose and each method relaxed (VASP's values are single points). A negative first layer wets. This method missed our own mark against measurements. In r²SCAN+rVV10 the first layer's sign gave the observed growth in 29 of 35 pairs, and wrongly said 'wets' in 1 and 'does not wet' in 5, while guessing that metals alone are wetted gets 29. Most of the latter misses are cobalt's. Real growth needn't be in equilibrium, and no nitride or carbide was among those pairs. On twelve of their own faces, metals' layers, which should be zero, were within 0.04 eV of it (about 1% of their cohesive energies). The smallest cell can hold a layer that isn't stable. "], "members": [{"member": "Al", "r²SCAN+rVV10": -0.04, "PBEsol": -0.05, "rev-vdW-DF2": -0.05, "RPBE": -0.05}, {"member": "Au", "r²SCAN+rVV10": 0.05, "PBEsol": 0.04, "rev-vdW-DF2": 0.04, "RPBE": 0.04}, {"member": "Co", "r²SCAN+rVV10": 0.22, "PBEsol": 0.12, "rev-vdW-DF2": 0.11, "RPBE": 0.08}, {"member": "Cu", "r²SCAN+rVV10": 0.22, "PBEsol": 0.21, "rev-vdW-DF2": 0.19, "RPBE": 0.18}, {"member": "Fe", "r²SCAN+rVV10": -0.01, "PBEsol": 0.07, "rev-vdW-DF2": 0.02, "RPBE": -0.03}, {"member": "Ir", "r²SCAN+rVV10": 0.25, "PBEsol": 0.14, "rev-vdW-DF2": 0.16, "RPBE": 0.25}, {"member": "Nb", "note": "Its own record lists doubts.", "r²SCAN+rVV10": -0.07, "PBEsol": -0.06, "rev-vdW-DF2": -0.1, "RPBE": -0.18}, {"member": "Ni", "note": "Its own record lists doubts.", "r²SCAN+rVV10": 0.34, "PBEsol": 0.34, "rev-vdW-DF2": 0.31, "RPBE": 0.29}, {"member": "Os", "r²SCAN+rVV10": -0.29, "PBEsol": -0.34, "rev-vdW-DF2": -0.31, "RPBE": -0.24}, {"member": "Pd", "note": "Its own record lists doubts.", "r²SCAN+rVV10": 0.19, "PBEsol": 0.18, "rev-vdW-DF2": 0.17, "RPBE": 0.17}, {"member": "Pt", "note": "Its own record lists doubts.", "r²SCAN+rVV10": 0.36, "PBEsol": 0.31, "rev-vdW-DF2": 0.32, "RPBE": 0.34}, {"member": "Re", "r²SCAN+rVV10": -0.77, "PBEsol": -0.73, "rev-vdW-DF2": -0.72, "RPBE": -0.74}, {"member": "Rh", "r²SCAN+rVV10": 0.02, "PBEsol": 0.13, "rev-vdW-DF2": 0.14, "RPBE": 0.11}, {"member": "Ru", "r²SCAN+rVV10": -0.08, "PBEsol": -0.3, "rev-vdW-DF2": -0.24, "RPBE": -0.12}, {"member": "Ti", "r²SCAN+rVV10": -0.27, "PBEsol": -0.2, "rev-vdW-DF2": -0.22, "RPBE": -0.26}, {"member": "W", "r²SCAN+rVV10": -0.09, "PBEsol": -0.04, "rev-vdW-DF2": -0.12, "RPBE": -0.31}, {"member": "Zn", "r²SCAN+rVV10": -0.02, "PBEsol": -0.03, "rev-vdW-DF2": -0.02, "RPBE": -0.01}], "agreement": {"margin": 0.04, "PBEsol against r²SCAN+rVV10": {"on_each_member's_sign": {"agree": 11, "disagree": 0, "too_close_to_tell": 6}, "on_each_pair's_order": {"agree": 109, "disagree": 1, "too_close_to_tell": 26}, "mean_difference": -0.0129, "mean_absolute_difference_as_percent_of_the_mean_size": 28.6, "mean_absolute_difference_in_changes_between_members_as_percent_of_their_mean_size": 29.2}, "rev-vdW-DF2 against r²SCAN+rVV10": {"on_each_member's_sign": {"agree": 12, "disagree": 0, "too_close_to_tell": 5}, "on_each_pair's_order": {"agree": 112, "disagree": 0, "too_close_to_tell": 24}, "mean_difference": -0.0194, "mean_absolute_difference_as_percent_of_the_mean_size": 25.2, "mean_absolute_difference_in_changes_between_members_as_percent_of_their_mean_size": 23.5}, "RPBE against r²SCAN+rVV10": {"on_each_member's_sign": {"agree": 12, "disagree": 0, "too_close_to_tell": 5}, "on_each_pair's_order": {"agree": 113, "disagree": 2, "too_close_to_tell": 21}, "mean_difference": -0.0288, "mean_absolute_difference_as_percent_of_the_mean_size": 26.4, "mean_absolute_difference_in_changes_between_members_as_percent_of_their_mean_size": 26.1}}}, {"quantity": "the first layer buried under the substrate's top one, over lying on it, in eV per atom", "methods_and_checks": ["Slab DFT in our DFT code, on pseudomorphic layers in the face's smallest cell, whose stacking r²SCAN+rVV10 chose and each method relaxed (VASP's values are single points). A negative first layer wets. This method missed our own mark against measurements. In r²SCAN+rVV10 the first layer's sign gave the observed growth in 29 of 35 pairs, and wrongly said 'wets' in 1 and 'does not wet' in 5, while guessing that metals alone are wetted gets 29. Most of the latter misses are cobalt's. Real growth needn't be in equilibrium, and no nitride or carbide was among those pairs. On twelve of their own faces, metals' layers, which should be zero, were within 0.04 eV of it (about 1% of their cohesive energies). The smallest cell can hold a layer that isn't stable. "], "members": [{"member": "Al", "r²SCAN+rVV10": 0.03, "PBEsol": -0.07, "rev-vdW-DF2": -0.04, "RPBE": -0.16}, {"member": "Au", "r²SCAN+rVV10": 0.05, "PBEsol": 0.05, "rev-vdW-DF2": 0.04, "RPBE": 0.05}, {"member": "Co", "r²SCAN+rVV10": -0.35, "PBEsol": -0.45, "rev-vdW-DF2": -0.41, "RPBE": -0.43}, {"member": "Cu", "r²SCAN+rVV10": -0.26, "PBEsol": -0.27, "rev-vdW-DF2": -0.24, "RPBE": -0.25}, {"member": "Fe", "r²SCAN+rVV10": -0.34, "PBEsol": -0.45, "rev-vdW-DF2": -0.42, "RPBE": -0.44}, {"member": "Ir", "r²SCAN+rVV10": -0.39, "PBEsol": -0.43, "rev-vdW-DF2": -0.43, "RPBE": -0.42}, {"member": "Nb", "note": "Its own record lists doubts.", "r²SCAN+rVV10": -0.49, "PBEsol": -0.54, "rev-vdW-DF2": -0.57, "RPBE": -0.62}, {"member": "Ni", "note": "Its own record lists doubts.", "r²SCAN+rVV10": -0.36, "PBEsol": -0.48, "rev-vdW-DF2": -0.44, "RPBE": -0.43}, {"member": "Os", "r²SCAN+rVV10": -0.47, "PBEsol": -0.44, "rev-vdW-DF2": -0.44, "RPBE": -0.49}, {"member": "Pd", "note": "Its own record lists doubts.", "r²SCAN+rVV10": -0.32, "PBEsol": -0.31, "rev-vdW-DF2": -0.31, "RPBE": -0.29}, {"member": "Pt", "note": "Its own record lists doubts.", "r²SCAN+rVV10": -0.3, "PBEsol": -0.28, "rev-vdW-DF2": -0.29, "RPBE": -0.29}, {"member": "Re", "r²SCAN+rVV10": -0.44, "PBEsol": -0.46, "rev-vdW-DF2": -0.46, "RPBE": -0.52}, {"member": "Rh", "r²SCAN+rVV10": -0.4, "PBEsol": -0.44, "rev-vdW-DF2": -0.44, "RPBE": -0.42, "r²SCAN+rVV10 in VASP": -0.39}, {"member": "Ru", "r²SCAN+rVV10": -0.46, "PBEsol": -0.48, "rev-vdW-DF2": -0.47, "RPBE": -0.48}, {"member": "Ti", "r²SCAN+rVV10": -0.47, "PBEsol": -0.58, "rev-vdW-DF2": -0.59, "RPBE": -0.62}, {"member": "W", "r²SCAN+rVV10": -0.5, "PBEsol": -0.52, "rev-vdW-DF2": -0.52, "RPBE": -0.58}, {"member": "Zn", "r²SCAN+rVV10": -0.04, "PBEsol": -0.08, "rev-vdW-DF2": -0.04, "RPBE": -0.09}], "agreement": {"margin": 0.04, "PBEsol against r²SCAN+rVV10": {"on_each_member's_sign": {"agree": 15, "disagree": 0, "too_close_to_tell": 2}, "on_each_pair's_order": {"agree": 89, "disagree": 0, "too_close_to_tell": 47}, "mean_difference": -0.0424, "mean_absolute_difference_as_percent_of_the_mean_size": 14.8, "mean_absolute_difference_in_changes_between_members_as_percent_of_their_mean_size": 29.9}, "rev-vdW-DF2 against r²SCAN+rVV10": {"on_each_member's_sign": {"agree": 14, "disagree": 0, "too_close_to_tell": 3}, "on_each_pair's_order": {"agree": 93, "disagree": 0, "too_close_to_tell": 43}, "mean_difference": -0.0329, "mean_absolute_difference_as_percent_of_the_mean_size": 12.3, "mean_absolute_difference_in_changes_between_members_as_percent_of_their_mean_size": 26.5}, "RPBE against r²SCAN+rVV10": {"on_each_member's_sign": {"agree": 15, "disagree": 0, "too_close_to_tell": 2}, "on_each_pair's_order": {"agree": 102, "disagree": 1, "too_close_to_tell": 33}, "mean_difference": -0.0571, "mean_absolute_difference_as_percent_of_the_mean_size": 18.9, "mean_absolute_difference_in_changes_between_members_as_percent_of_their_mean_size": 37.4}}}]}